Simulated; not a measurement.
{"material": "R-3m KDyS₂(0001) on Pnnm Bi₂O₂S(021)", "family": "junctions of semiconductors and insulators", "design": {"substrate": "Bi2O2S", "film": "KDyS2", "fit": 1}, "method": "One abrupt interface between two stoichiometric slabs in vacuum, at 0 K, with the film strained to the substrate. Indices are on the axes of each space group's standard setting. Each crystal was relaxed beforehand in r²SCAN+rVV10 in VASP. The learned potential PET-MAD ranked its faces and endings, and with D3 chose the arrangement, and but for magnetic metals and some other magnets set the film's thinning and inner displacements and each slab's far face, which DFT holds as they are. r²SCAN+rVV10 in our DFT code (PAW, 480 eV, dipole correction) relaxed up to 6 Å on each side of the interface, and the same atoms of each slab alone, for up to three pairs of endings. The values are those of the pair with the highest work of separation less the cost of its two cuts, which is the potential's less what the bare slabs gain in DFT. Band edges are those of the unstrained bulk crystals in HSE06, plus any spin–orbit shift, lined up by the atoms' potentials in each slab's middle, and followed to the interface along any field there. The spin–orbit shifts of Bi₂O₂S are HSE06's own, on that build. They're how far the whole zone's edges move, against the mean potential, when the coupling is turned on. The spin–orbit shifts of KDyS₂ are from r²SCAN in VASP.", "check_against_measurements": {"summary": "The valence offsets were compared with published measurements on 103 pairs, whatever face was measured, and the conduction offsets on 40, many of them derived from measured gaps. They were 0.91 and 0.93 eV off (root mean square). Half of the valence offsets were within 0.38 eV, but 19 missed by over 1 eV, and the worst by 3.9 eV. Sorted afterwards, those with a face that is said to be made neutral by a partly filled plane, or with a warning of a field, did no better than predicting no change, and those with a gap of over 6 eV were about 1.2 eV off. The work and the dipole are unchecked. About a fifth of the library was added after this comparison: most of its magnets, ordered alloys and semimetals, every crystal of over 24 atoms, and those with Pr, Nd or a noble gas.", "properties": {"valence offset": {"bar": "missed, with a mean error in a change of 0.92 eV, against a bar of 0.35 and 1.76 for predicting no change", "least_change_taken_as_resolved": "0.95 eV"}, "conduction offset": {"bar": "missed, with a mean error in a change of 0.70 eV, against a bar of 0.35 and 1.42 for predicting no change", "least_change_taken_as_resolved": "0.95 eV"}}}, "known_limit": "Where our DFT code holds a lanthanide's 4f shell in the core, it uses pslibrary's PAW files with an added f projector. That projector was set by agreement with VASP, so a repeat in VASP isn't wholly independent. Our DFT code often warns that a k-mesh, which is shifted off Γ, lacks the crystal's symmetry. For 107 bulk crystals with that warning, the HSE06 gaps were within 0.1 eV of VASP's. Its effect on the slabs is untested.", "warnings": ["The 4f electrons of Dy are held in the core, as for a trivalent atom, by pslibrary's PAW files with an added f projector that was set by agreement with VASP.", "Nothing tests how far the two crystals would react in time, or whether this interface could be grown. Other faces, endings or oxygen contents can give very different values."], "caution": "Some of these results are doubtful; see the notes after them.", "substrate": {"formula": "Bi2O2S", "space_group": "Pnnm", "lattice_lengths_A": [3.871, 11.922, 3.836], "face": "(021)", "cells_in_the_ending": 1, "outer_planes_before_relaxing": "Bi, O₂S at 0.7 Å, Bi₂ at 1.5 Å, O₂S at 2.3 Å (the cut goes through a plane of Bi₂, and leaves it partly filled, with Bi)", "on_the_relaxed_bare_face": "each element's outermost atom lies at a depth of 0.0 Å for Bi, 0.4 Å for O and 0.6 Å for S", "hse06_gap_eV": 1.23, "r2scan_rvv10_gap_without_spin_orbit_coupling_eV": 1.17, "spin_orbit_coupling_included": true, "bare_ionisation_energy_eV": 5.45, "bare_electron_affinity_eV": 4.22}, "film": {"formula": "KDyS2", "space_group": "R-3m", "lattice_lengths_A": [4.018, 4.018, 21.822], "face": "(0001)", "cells_in_the_ending": 2, "outer_planes_before_relaxing": "K, S₂ at 2.2 Å", "on_the_relaxed_bare_face": "each element's outermost atom lies at a depth of 0.0 Å for K, 1.8 Å for S and 3.3 Å for Dy", "note": "The lattice lengths are the unstrained crystal's, and the bare levels the strained film's.", "hse06_gap_eV": 3.16, "r2scan_rvv10_gap_without_spin_orbit_coupling_eV": 2.63, "spin_orbit_coupling_included": true, "bare_ionisation_energy_eV": 2.27, "bare_electron_affinity_eV": -0.89}, "fit": "4 cells of KDyS₂(0001) on 1 of Bi₂O₂S(021), with [11-20] along [100], in 54.9 Å² and 118 atoms; the film is strained by +1.8% and −3.7% in the plane and +0.8% along its normal", "values": {"valence_offset_eV": 0.76, "conduction_offset_eV": 2.69, "work_of_separation_J_per_m2": 0.72, "shortest_distance_across_A": 2.6, "interface_dipole_eV": -2.42, "alignment": "staggered (type II), with the lower conduction edge in Bi₂O₂S and the higher valence edge in KDyS₂"}, "standard_errors": {}, "definitions": {"valence_offset_eV": "The film's valence edge less the substrate's.", "conduction_offset_eV": "The film's conduction edge less the substrate's.", "work_of_separation_J_per_m2": "The energy to part the interface into two relaxed slabs, with the film still strained.", "shortest_distance_across_A": "The shortest distance between an atom of the substrate and one of the film.", "interface_dipole_eV": "How far joining raises the film's levels against the substrate's, from where a common vacuum level puts them."}, "search": ["the learned potential PET-MAD, with D3's dispersion, relaxed 32 placings, and has a work of separation of 0.79 J/m² for this one", "Bi₂O₂S ends, before relaxing and in one cell of its face, in Bi, O₂S at 0.7 Å, Bi₂ at 1.5 Å, O₂S at 2.3 Å (the cut goes through a plane of Bi₂, and leaves it partly filled, with Bi)", "KDyS₂(0001) is made neutral by a partly filled outer plane, and ends, before relaxing and in 2 cells of its face, in K, S₂ at 2.2 Å", "the potential has no spin, and was given Y in place of Dy"], "other_endings": [], "bonding": "shortest distance across 2.60 Å (K–O, the film's atom first); contacts within 1.17 times their covalent radii and 0.7 Å of both atoms' shortest: K–O 3.6 per nm² at 2.60–2.64 Å, K–S 1.8 per nm² at 2.98 Å", "structure": {"cell_A": [[3.871, 0.0, 0.0], [0.0, 14.176, 0.0], [0.0, 0.0, 60.48]], "symbols": "Bi O S O Bi Bi O S O Bi Bi O S O Bi Bi O S O Bi Bi O S O Bi Bi O S O Bi Bi O S O Bi Bi O S O Bi Bi O S O Bi Bi O S O Bi Bi O S O Bi Bi O S O Bi Bi O S O Bi Bi O S O Bi K S S Dy Dy S S K K S S Dy Dy S S K K S S Dy Dy S S K K S S Dy Dy S S K K S S Dy Dy S S K K S S Dy Dy S S K", "substrate_atoms": 70, "positions_from_the_learned_potential_A": [[0.03, 5.68, 7.91], [2.13, 4.41, 8.31], [2.17, 7.66, 8.54], [1.7, 11.39, 8.62], [3.38, 10.32, 9.32], [1.69, 13.44, 9.52], [3.65, 12.47, 10.14], [0.04, 1.79, 10.22], [0.18, 5.29, 10.02], [2.15, 3.99, 10.42], [0.27, 7.28, 11.11], [2.17, 6.3, 11.79], [2.08, 9.87, 11.69], [1.72, 13.4, 11.71], [3.58, 12.42, 12.48], [1.51, 1.49, 12.69], [3.65, 0.26, 13.37], [0.0, 3.8, 13.38], [0.22, 7.33, 13.38], [2.25, 6.27, 14.06], [0.31, 9.45, 14.3], [2.16, 8.39, 14.98], [1.94, 11.92, 14.99], [1.71, 1.28, 14.99], [3.56, 0.22, 15.68], [1.62, 3.4, 15.91], [3.65, 2.34, 16.6], [0.0, 5.87, 16.6], [0.22, 9.41, 16.61], [2.25, 8.35, 17.29], [0.31, 11.53, 17.53], [2.16, 10.46, 18.21], [1.94, 14.0, 18.21], [1.71, 3.36, 18.22], [3.56, 2.3, 18.9], [1.62, 5.48, 19.14], [3.65, 4.41, 19.82], [0.0, 7.95, 19.83], [0.22, 11.49, 19.83], [2.25, 10.42, 20.52], [0.31, 13.6, 20.75], [2.16, 12.54, 21.43], [1.94, 1.9, 21.44], [1.71, 5.43, 21.45], [3.56, 4.37, 22.13], [1.62, 7.55, 22.36], [3.65, 6.49, 23.05], [0.0, 10.03, 23.05], [0.22, 13.56, 23.06], [2.25, 12.5, 23.74], [0.31, 1.5, 23.98], [2.17, 0.46, 24.64], [1.84, 4.13, 24.64], [1.74, 7.44, 24.67], [3.57, 6.23, 25.3], [1.73, 9.47, 25.47], [3.71, 8.53, 26.3], [0.12, 12.06, 26.24], [0.25, 1.6, 26.28], [2.2, 0.62, 26.98], [0.25, 3.77, 27.71], [2.13, 2.55, 28.12], [1.96, 6.02, 28.07], [1.78, 9.5, 27.82], [3.7, 8.56, 28.49], [1.54, 11.66, 28.42], [3.73, 10.67, 29.28], [0.32, 0.18, 29.32], [0.19, 3.38, 29.84], [1.97, 2.12, 30.36], [3.54, 12.23, 52.57], [3.54, 9.96, 50.69], [1.6, 13.48, 50.73], [3.53, 0.54, 49.24], [1.6, 11.13, 49.17], [3.53, 12.38, 47.7], [1.6, 1.71, 47.7], [1.6, 13.58, 45.56], [3.53, 10.03, 45.56], [1.6, 11.2, 43.39], [3.54, 0.57, 43.39], [1.6, 1.77, 41.9], [3.53, 12.4, 41.9], [1.6, 13.59, 40.4], [3.53, 10.05, 40.4], [3.53, 0.58, 38.23], [1.6, 11.22, 38.23], [3.53, 12.47, 36.16], [1.62, 1.86, 36.08], [3.51, 10.05, 34.65], [1.59, 13.67, 34.65], [3.54, 0.68, 33.08], [1.56, 11.3, 33.28], [3.44, 12.31, 31.36], [3.54, 5.14, 52.57], [3.54, 2.87, 50.69], [1.6, 6.39, 50.73], [3.53, 7.63, 49.24], [1.6, 4.04, 49.17], [3.53, 5.29, 47.7], [1.6, 8.79, 47.7], [1.6, 6.49, 45.56], [3.53, 2.95, 45.56], [1.6, 4.11, 43.39], [3.54, 7.66, 43.39], [1.6, 8.85, 41.9], [3.53, 5.31, 41.9], [1.6, 6.5, 40.4], [3.53, 2.96, 40.4], [3.53, 7.67, 38.23], [1.6, 4.13, 38.23], [3.55, 5.33, 36.06], [1.58, 8.86, 36.17], [3.56, 3.01, 34.51], [1.61, 6.57, 34.55], [3.54, 7.8, 33.12], [1.65, 4.2, 32.97], [3.63, 5.69, 30.95]], "relaxed_positions_A": [[0.03, 5.68, 7.91], [2.13, 4.41, 8.31], [2.17, 7.66, 8.54], [1.7, 11.39, 8.62], [3.38, 10.32, 9.32], [1.69, 13.44, 9.52], [3.65, 12.47, 10.14], [0.04, 1.79, 10.22], [0.18, 5.29, 10.02], [2.15, 3.99, 10.42], [0.27, 7.28, 11.11], [2.17, 6.3, 11.79], [2.08, 9.87, 11.69], [1.72, 13.4, 11.71], [3.58, 12.42, 12.48], [1.51, 1.49, 12.69], [3.65, 0.26, 13.37], [0.0, 3.8, 13.38], [0.22, 7.33, 13.38], [2.25, 6.27, 14.06], [0.31, 9.45, 14.3], [2.16, 8.39, 14.98], [1.94, 11.92, 14.99], [1.71, 1.28, 14.99], [3.56, 0.22, 15.68], [1.62, 3.4, 15.91], [3.65, 2.34, 16.6], [0.0, 5.87, 16.6], [0.22, 9.41, 16.61], [2.25, 8.35, 17.29], [0.31, 11.53, 17.53], [2.16, 10.46, 18.21], [1.94, 14.0, 18.21], [1.71, 3.36, 18.22], [3.56, 2.3, 18.9], [1.62, 5.48, 19.14], [3.65, 4.41, 19.82], [0.0, 7.95, 19.83], [0.22, 11.49, 19.83], [2.25, 10.42, 20.52], [0.31, 13.6, 20.75], [2.16, 12.54, 21.43], [1.94, 1.9, 21.44], [1.71, 5.43, 21.45], [3.56, 4.37, 22.13], [1.62, 7.55, 22.36], [3.65, 6.49, 23.05], [0.0, 10.03, 23.05], [0.22, 13.56, 23.06], [2.25, 12.5, 23.74], [0.31, 1.5, 23.98], [2.16, 0.46, 24.61], [1.85, 4.12, 24.6], [1.75, 7.43, 24.66], [3.55, 6.22, 25.31], [1.73, 9.46, 25.48], [3.72, 8.52, 26.3], [0.12, 12.05, 26.22], [0.24, 1.61, 26.27], [2.18, 0.62, 27.0], [0.23, 3.72, 27.74], [2.11, 2.54, 28.15], [1.94, 6.04, 28.04], [1.79, 9.49, 27.81], [3.71, 8.55, 28.48], [1.54, 11.66, 28.41], [3.75, 10.66, 29.27], [0.33, 0.14, 29.27], [0.16, 3.34, 29.87], [1.93, 2.12, 30.45], [3.56, 12.22, 52.55], [3.56, 9.95, 50.66], [1.62, 13.47, 50.7], [3.56, 0.53, 49.22], [1.62, 11.12, 49.15], [3.56, 12.37, 47.67], [1.62, 1.7, 47.67], [1.62, 13.57, 45.53], [3.56, 10.03, 45.53], [1.62, 11.19, 43.37], [3.56, 0.56, 43.37], [1.62, 1.76, 41.87], [3.56, 12.39, 41.87], [1.62, 13.58, 40.37], [3.56, 10.04, 40.37], [3.56, 0.57, 38.2], [1.62, 11.21, 38.2], [3.55, 12.48, 36.08], [1.65, 1.84, 36.0], [3.53, 10.05, 34.61], [1.62, 13.66, 34.58], [3.58, 0.7, 32.98], [1.58, 11.28, 33.23], [3.46, 12.29, 31.32], [3.56, 5.13, 52.55], [3.56, 2.86, 50.66], [1.62, 6.38, 50.7], [3.56, 7.62, 49.22], [1.62, 4.03, 49.15], [3.56, 5.28, 47.67], [1.62, 8.79, 47.67], [1.62, 6.48, 45.53], [3.56, 2.94, 45.53], [1.62, 4.1, 43.37], [3.56, 7.65, 43.37], [1.62, 8.85, 41.87], [3.56, 5.3, 41.87], [1.62, 6.5, 40.37], [3.56, 2.95, 40.37], [3.56, 7.66, 38.2], [1.62, 4.12, 38.2], [3.57, 5.31, 35.97], [1.6, 8.83, 36.1], [3.59, 3.01, 34.47], [1.63, 6.58, 34.5], [3.56, 7.8, 33.07], [1.68, 4.16, 32.88], [3.65, 5.69, 30.91]], "largest_force_eV_per_A": 0.046}, "notes_on_the_results": {"warnings": ["Bi₂O₂S's bare levels, and so the dipole, are those of its partly filled plane, and may be far from a real surface's. So may the line-up, where the crystals hardly bond.", "KDyS₂'s bare levels, and so the dipole, are those of its partly filled plane, and may be far from a real surface's. So may the line-up, where the crystals hardly bond.", "The comparison with measurements had no search of the whole zone, and took every spin–orbit shift from r²SCAN, so it doesn't test how the edges of Bi₂O₂S are found here."]}, "run_times": ["structure search with the learned potential PET-MAD and D3 (118 atoms): 388 s on 16 vCPUs (AMD EPYC).", "r²SCAN+rVV10 potentials and edges of a bulk crystal in our DFT code, 2 runs (4 to 10 atoms): 5 to 7 s each on 16 vCPUs (AMD EPYC).", "HSE06 band edges of a bulk crystal in our DFT code (10 atoms): 12 s on 16 vCPUs (AMD EPYC).", "HSE06 band edges of a bulk crystal in our DFT code (4 atoms): 57 s on 16 vCPUs (AMD EPYC).", "r²SCAN+rVV10 relaxation of a slab in our DFT code, 3 runs (48 to 118 atoms): 99 to 903 s each on 16 vCPUs (Intel Xeon).", "r²SCAN+rVV10 single point of a slab in our DFT code, 3 runs (48 to 118 atoms): 70 to 255 s each on 16 vCPUs (Intel Xeon).", "HSE06 band edges of Bi₂O₂S, at listed points and over the zone, in our DFT code (10 atoms): 16 s on 16 vCPUs (AMD EPYC).", "HSE06 band edges of Bi₂O₂S over the zone, without and with spin–orbit coupling, each started from r²SCAN, in our DFT code (10 atoms): 203 s on 16 vCPUs (Intel Xeon).", "HSE06 band edges of KDyS₂, at listed points and over the zone, in our DFT code (4 atoms): 13 s on 16 vCPUs (Intel Xeon)."]}